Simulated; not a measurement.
{"material": "Cmce P(010) on P-4m2 CdZnTe₂(100) [zincblende (110)]", "family": "junctions of semiconductors and insulators", "design": {"substrate": "CdZnTe2", "film": "P", "fit": 1}, "method": "One abrupt interface between two stoichiometric slabs in vacuum, at 0 K, with the film strained to the substrate. Indices are on the axes of each space group's standard setting. Each crystal was relaxed beforehand in r²SCAN+rVV10 in VASP. The learned potential PET-MAD ranked its faces and endings, and with D3 chose the arrangement, and but for magnetic metals and some other magnets set the film's thinning and inner displacements and each slab's far face, which DFT holds as they are. r²SCAN+rVV10 in our DFT code (PAW, 480 eV, dipole correction) relaxed up to 6 Å on each side of the interface, and the same atoms of each slab alone, for up to three pairs of endings. The values are those of the pair with the highest work of separation less the cost of its two cuts, which is the potential's less what the bare slabs gain in DFT. Band edges are those of the unstrained bulk crystals in HSE06, plus any spin–orbit shift from r²SCAN in VASP, lined up by the atoms' potentials in each slab's middle, and followed to the interface along any field there.", "check_against_measurements": {"summary": "The valence offsets were compared with published measurements on 103 pairs, whatever face was measured, and the conduction offsets on 40, many of them derived from measured gaps. They were 0.91 and 0.93 eV off (root mean square). Half of the valence offsets were within 0.38 eV, but 19 missed by over 1 eV, and the worst by 3.9 eV. Sorted afterwards, those with a face that is said to be made neutral by a partly filled plane, or with a warning of a field, did no better than predicting no change, and those with a gap of over 6 eV were about 1.2 eV off. The work and the dipole are unchecked. About a fifth of the library was added after this comparison: most of its magnets, ordered alloys and semimetals, every crystal of over 24 atoms, and those with Pr, Nd or a noble gas.", "properties": {"valence offset": {"bar": "missed, with a mean error in a change of 0.92 eV, against a bar of 0.35 and 1.76 for predicting no change", "least_change_taken_as_resolved": "0.95 eV"}, "conduction offset": {"bar": "missed, with a mean error in a change of 0.70 eV, against a bar of 0.35 and 1.42 for predicting no change", "least_change_taken_as_resolved": "0.95 eV"}}}, "known_limit": "Our DFT code often warns that a k-mesh, which is shifted off Γ, lacks the crystal's symmetry. For 107 bulk crystals with that warning, the HSE06 gaps were within 0.1 eV of VASP's. Its effect on the slabs is untested.", "warnings": ["Under this face, CdZnTe₂'s ordered cell has planes with unlike shares of Cd and Zn, where a random alloy's are alike. So its bare levels and the values belong to this ordering and ending, and needn't be the alloy's.", "CdZnTe₂ is a small ordered cell, which stands for a crystal whose mixed atoms are usually disordered. Its gap and band edges may differ from a random one's by a few tenths of an eV.", "Nothing tests how far the two crystals would react in time, or whether this interface could be grown. Other faces, endings or oxygen contents can give very different values."], "caution": "Some of these results are doubtful; see the notes after them.", "substrate": {"formula": "CdZnTe2", "space_group": "P-4m2", "lattice_lengths_A": [4.431, 4.431, 6.381], "face": "(100)", "cells_in_the_ending": 1, "outer_planes_before_relaxing": "CdTe, ZnTe at 2.2 Å", "on_the_relaxed_bare_face": "each element's outermost atom lies at a depth of 0.0 Å for Te, 0.7 Å for Cd and 2.3 Å for Zn", "hse06_gap_eV": 1.53, "r2scan_rvv10_gap_without_spin_orbit_coupling_eV": 1.36, "spin_orbit_coupling_included": true, "bare_ionisation_energy_eV": 5.32, "bare_electron_affinity_eV": 3.79}, "film": {"formula": "P", "space_group": "Cmce", "lattice_lengths_A": [3.287, 10.659, 4.484], "face": "(010)", "cells_in_the_ending": 1, "outer_planes_before_relaxing": "P₂, P₂ at 2.1 Å", "note": "The lattice lengths are the unstrained crystal's, and the bare levels the strained film's.", "hse06_gap_eV": 0.39, "r2scan_rvv10_gap_without_spin_orbit_coupling_eV": 0.01, "spin_orbit_coupling_included": false, "bare_ionisation_energy_eV": 4.57, "bare_electron_affinity_eV": 4.18}, "fit": "2 cells of P(010) on 1 of CdZnTe₂(100), with [001] along [010], in 28.3 Å² and 60 atoms; the film is strained by −1.2% and −2.9% in the plane and +0.8% along its normal", "values": {"valence_offset_eV": 0.66, "conduction_offset_eV": -0.47, "work_of_separation_J_per_m2": 0.26, "shortest_distance_across_A": 3.25, "interface_dipole_eV": -0.09, "alignment": "straddling (type I), with the lower conduction edge in P and the higher valence edge in P"}, "standard_errors": {}, "definitions": {"valence_offset_eV": "The film's valence edge less the substrate's.", "conduction_offset_eV": "The film's conduction edge less the substrate's.", "work_of_separation_J_per_m2": "The energy to part the interface into two relaxed slabs, with the film still strained.", "shortest_distance_across_A": "The shortest distance between an atom of the substrate and one of the film.", "interface_dipole_eV": "How far joining raises the film's levels against the substrate's, from where a common vacuum level puts them."}, "search": ["the learned potential PET-MAD, with D3's dispersion, relaxed 32 placings of 2 pairs of endings, and has a work of separation of 0.28 J/m² for this one", "CdZnTe₂ ends, before relaxing and in one cell of its face, in CdTe, ZnTe at 2.2 Å", "P ends, before relaxing and in one cell of its face, in P₂, P₂ at 2.1 Å", "CdZnTe₂'s indices are on its ordered cell's axes, and its (100) is the (110) face of its parent zincblende"], "other_endings": ["in the same DFT with CdZnTe₂ ending in ZnTe, CdTe at 2.2 Å, which ranks 0.04 J/m² behind: valence offset +1.11 eV, conduction offset −0.02 eV, dipole +0.26 eV and work of separation 0.22 J/m², with a bare ionisation energy of 5.42 eV for CdZnTe₂ and P–Te nearest across (its joined cell's furthest atom, of Zn, moved 0.71 Å; less sure, for charge in r²SCAN's own bands)"], "bonding": "shortest distance across 3.25 Å (P–Te, the film's atom first); contacts within 1.17 times their covalent radii and 0.7 Å of both atoms' shortest: none", "structure": {"cell_A": [[4.431, 0.0, 0.0], [0.0, 6.381, 0.0], [0.0, 0.0, 60.48]], "symbols": "Zn Te Cd Te Zn Te Cd Te Zn Te Cd Te Zn Te Cd Te Zn Te Cd Te P P P P P P P P P P P P P P P P P P P P P P P P P P P P P P P P P P P P P P P P", "substrate_atoms": 20, "positions_from_the_learned_potential_A": [[2.21, 2.78, 7.66], [4.43, 1.64, 6.87], [0.0, 0.09, 9.21], [2.21, 4.72, 9.38], [2.22, 3.19, 11.54], [0.0, 1.73, 11.54], [0.0, 0.0, 13.75], [2.22, 4.65, 13.75], [2.22, 3.19, 15.97], [0.0, 1.73, 15.97], [0.0, 0.0, 18.18], [2.22, 4.65, 18.18], [2.22, 3.19, 20.4], [0.0, 1.73, 20.4], [0.01, 0.04, 22.65], [2.22, 4.68, 22.57], [2.24, 3.23, 24.76], [0.02, 1.76, 24.88], [4.42, 6.2, 26.91], [2.2, 4.56, 26.99], [1.8, 1.91, 53.61], [0.33, 0.31, 53.6], [2.54, 1.91, 51.5], [4.02, 0.31, 51.49], [1.85, 0.31, 48.27], [0.37, 1.9, 48.26], [2.59, 0.3, 46.14], [4.07, 1.9, 46.13], [1.85, 1.9, 42.89], [0.37, 0.31, 42.88], [2.59, 1.9, 40.76], [4.07, 0.3, 40.75], [1.85, 0.31, 37.52], [0.37, 1.9, 37.51], [2.59, 0.3, 35.39], [4.07, 1.9, 35.38], [1.66, 1.91, 32.15], [0.17, 0.33, 32.12], [2.37, 1.93, 30.03], [3.83, 0.3, 30.0], [1.8, 5.1, 53.61], [0.33, 3.5, 53.6], [2.54, 5.1, 51.5], [4.02, 3.5, 51.49], [1.85, 3.5, 48.27], [0.37, 5.09, 48.26], [2.59, 3.49, 46.14], [4.07, 5.09, 46.13], [1.85, 5.09, 42.89], [0.37, 3.5, 42.88], [2.59, 5.09, 40.76], [4.07, 3.49, 40.75], [1.85, 3.5, 37.52], [0.37, 5.09, 37.51], [2.59, 3.49, 35.39], [4.07, 5.09, 35.38], [1.63, 5.11, 32.26], [0.16, 3.49, 32.16], [2.33, 5.09, 30.15], [3.86, 3.53, 30.04]], "relaxed_positions_A": [[2.21, 2.78, 7.66], [4.43, 1.64, 6.87], [0.0, 0.09, 9.21], [2.21, 4.72, 9.38], [2.22, 3.19, 11.54], [0.0, 1.73, 11.54], [0.0, 0.0, 13.75], [2.22, 4.65, 13.75], [2.22, 3.19, 15.97], [0.0, 1.73, 15.97], [0.0, 0.0, 18.18], [2.22, 4.65, 18.18], [2.22, 3.19, 20.4], [0.0, 1.73, 20.4], [-0.02, 0.03, 22.63], [2.2, 4.68, 22.57], [2.18, 3.23, 24.76], [-0.04, 1.75, 24.86], [4.35, 6.1, 26.74], [2.13, 4.5, 27.03], [1.74, 1.94, 53.72], [0.27, 0.34, 53.71], [2.48, 1.94, 51.61], [3.96, 0.34, 51.6], [1.79, 0.34, 48.37], [0.31, 1.93, 48.36], [2.52, 0.33, 46.24], [4.01, 1.93, 46.23], [1.79, 1.93, 43.0], [0.31, 0.34, 42.99], [2.52, 1.93, 40.87], [4.01, 0.33, 40.86], [1.79, 0.34, 37.63], [0.31, 1.93, 37.62], [2.52, 0.33, 35.5], [4.01, 1.93, 35.49], [1.7, 1.94, 32.24], [0.22, 0.35, 32.21], [2.43, 1.95, 30.1], [3.89, 0.33, 30.07], [1.74, 5.13, 53.72], [0.27, 3.53, 53.71], [2.48, 5.13, 51.61], [3.96, 3.53, 51.6], [1.79, 3.53, 48.37], [0.31, 5.12, 48.36], [2.52, 3.52, 46.24], [4.01, 5.12, 46.23], [1.79, 5.12, 43.0], [0.31, 3.53, 42.99], [2.52, 5.12, 40.87], [4.01, 3.52, 40.86], [1.79, 3.53, 37.63], [0.31, 5.12, 37.62], [2.52, 3.52, 35.5], [4.01, 5.12, 35.49], [1.69, 5.13, 32.34], [0.21, 3.53, 32.24], [2.39, 5.12, 30.2], [3.91, 3.55, 30.1]], "largest_force_eV_per_A": 0.029}, "notes_on_the_results": {"warnings": ["r²SCAN all but closes P's gap, so its edges are less sure."]}, "run_times": ["structure search with the learned potential PET-MAD and D3 (60 atoms): 80 s on 16 vCPUs (AMD EPYC).", "r²SCAN+rVV10 potentials and edges of a bulk crystal in our DFT code, 2 runs (4 atoms): 5 to 6 s each on 16 vCPUs (AMD EPYC).", "HSE06 band edges of a bulk crystal in our DFT code, 2 runs (4 atoms): 7 to 8 s each on 16 vCPUs (AMD EPYC).", "r²SCAN+rVV10 relaxation of a slab in our DFT code, 5 runs (20 to 60 atoms): 28 to 191 s each on 16 vCPUs (Intel Xeon).", "r²SCAN+rVV10 single point of a slab in our DFT code, 5 runs (20 to 60 atoms): 28 to 87 s each on 16 vCPUs (Intel Xeon)."]}